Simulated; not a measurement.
{"property": "nucleation of a metal on a surface: a small cluster, flat against heaped", "metal": "Sn", "atoms": 3, "substrate": "monolayer WSe₂", "series": ["Sn clusters on monolayer WSe₂, by the number of atoms", "Clusters of 3 atoms on monolayer WSe₂, by the metal", "Clusters of 3 Sn atoms, by the substrate"], "slab": "It's one free-standing layer. Its cell has 48 atoms.", "method": "Plane-wave PAW DFT, with a dipole correction, a 2×2 k-mesh and 0.03 eV of Gaussian smearing, from which the energies are extrapolated to none. r²SCAN+rVV10 (cutoff 450 eV) chose the structures. PBEsol (420 eV) and rev-vdW-DF2 (420 eV) relaxed those again wherever they give a value, with no wider search. Each of these has its own lattice constant. In the DFT code each final energy had a search for lower electronic states with collinear spins, which doesn't try every magnetic order. There is no spin–orbit, zero-point or thermal term, and no vibrations were calculated. The free atom is in each method's lowest state, which needn't be the real atom's.", "search": "The learned potentials PET-MAD-S v1.6.0 and PET-OMat-S v1.0.0 (with D3) and a third one relaxed 370 random, grown and altered starts, and any that split or came within 4.3 Å of its periodic image was dropped. r²SCAN+rVV10 at 450 eV on a 1×1 k-mesh shifted off Γ began to relax 12 of their low structures, and went on with 5, of which 3 had the full settings. A potential also chose some of the relaxations' steps, but every structure here ends on DFT's own forces (at most 0.06 eV/Å, or 0.08 in the other relaxed methods).", "definitions": "A cluster is heaped if an atom sits on top of others, or stands over 1.2 Å above one and clearly further from the slab, so an upright one counts. Any other is called flat, and can be tilted, puckered or even three-dimensional. Either may be a saddle. One under which a bond of the slab has parted counts apart, as reacted. Reactions, alloying and defects weren't searched for. But for their difference, the energies are of the lower of flat and heaped, and a positive binding is a gain.", "known_errors": "This method missed our own marks against measurements. In r²SCAN+rVV10, dimers' binding on metals had a median error of 47% (0.09 eV; always guessing the measured median gives 34%), too strong in 6 of 14, with the right sign in 10 of 11 changes over 0.1 eV. Lone atoms' binding, nearly all on metals, had a median error of 26% (0.53 eV; always guessing the measured median gives 15%), too strong in 21 of 26, with the right sign in 48 of 62 changes over 0.1 eV. Whether the flat cluster of six is the lower gave the observed wetting in 50 of 59 pairs, and wrongly said 'wets' in 9 and 'does not wet' in 0, while guessing that metals alone are wetted gets 50. No nitride, silica or passivated face was among these. A search of twice the effort from another seed, on 25 random pairs of this sort, ended over 0.1 eV lower for 8 of 129 structures and as much higher for 1 (by at most 1.2 eV, or 11% of that one's binding against free atoms). It found 6 forms that the first hadn't, and missed 3. With a denser mesh (and a metal one layer thicker) or a wider sheet, the binding per atom of 12 clusters of four against free atoms moved by at most 0.09 eV (2%). Heaped less flat moved by at most 0.11 eV (10% of its mean size), but for one case whose new search missed the lowest heap, by 2.0 eV.", "doubts": ["Some of these results are doubtful; see the notes after them."], "energies_eV": {"heaped less flat, for the whole cluster (positive if flat is lower)": {"r²SCAN+rVV10": 0.19, "PBEsol": 0.04, "rev-vdW-DF2": 0.05}, "binding per atom, against lone adatoms": {"r²SCAN+rVV10": 1.19, "PBEsol": 1.35, "rev-vdW-DF2": 1.21}, "binding of the last atom, against a lone adatom": {"r²SCAN+rVV10": 1.92, "PBEsol": 2.07, "rev-vdW-DF2": 1.84}, "binding per atom, against free atoms": {"r²SCAN+rVV10": 2.17, "PBEsol": 2.34, "rev-vdW-DF2": 2.19}}, "agreement_on_the_sign": {"heaped less flat, for the whole cluster (positive if flat is lower)": "too close to tell, as a value is within 0.05 eV of zero", "binding per atom, against lone adatoms": "all 3 methods agree"}, "structures_in_r²SCAN+rVV10": {"surface_cell_ang": [[13.2, 0.0], [6.6, 11.43]], "flat": {"shape": "planar", "raised_atoms": 0, "distances_between_neighbours_ang": [3.01, 3.01, 3.01], "each_atom's_nearest_in_the_slab_ang": ["Se 2.73", "Se 2.73", "Se 2.73"], "heights_over_the_clean_slab's_highest_atom_but_H_ang": [2.68, 2.68, 2.68], "largest_move_of_a_slab_atom_but_H_ang": 0.06, "bader_charge_e": 0.3, "atoms'_Hirshfeld_moments_muB": [0.0, 0.0, 0.0], "moment_of_the_cell_muB": 0.0, "highest_filled_and_lowest_empty_level_on_the_mesh_from_the_vacuum_eV": [-4.63, -3.95], "binding_within_the_cluster_lifted_off_and_frozen_eV": 5.44, "binding_of_that_frozen_cluster_to_the_slab_eV": 1.07, "distance_to_its_periodic_image_ang": 10.2, "atoms_from_its_middle_ang": ["Sn 1.51 0.87 0.00", "Sn -1.50 0.87 0.00", "Sn 0.00 -1.74 0.00"], "nearest_slab_atoms_ang": ["Se 0.00 -1.88 -2.73", "Se -1.63 0.94 -2.73", "Se 1.63 0.94 -2.73"]}, "heaped": {"shape": "planar", "raised_atoms": 1, "distances_between_neighbours_ang": [2.71, 2.72, 3.26], "each_atom's_nearest_in_the_slab_ang": ["Se 4.96", "Se 3.40", "Se 2.99"], "heights_over_the_clean_slab's_highest_atom_but_H_ang": [4.97, 2.86, 2.75], "largest_move_of_a_slab_atom_but_H_ang": 0.03, "bader_charge_e": 0.2, "atoms'_Hirshfeld_moments_muB": [0.0, 0.0, 0.0], "moment_of_the_cell_muB": 0.0, "highest_filled_and_lowest_empty_level_on_the_mesh_from_the_vacuum_eV": [-4.84, -3.94], "binding_within_the_cluster_lifted_off_and_frozen_eV": 5.49, "binding_of_that_frozen_cluster_to_the_slab_eV": 0.83, "distance_to_its_periodic_image_ang": 10.5, "atoms_from_its_middle_ang": ["Sn -0.01 -0.06 1.45", "Sn 1.41 0.85 -0.67", "Sn -1.40 -0.79 -0.78"], "nearest_slab_atoms_ang": ["Se -0.34 -0.13 -3.50", "Se 2.95 -0.15 -3.53", "Se 1.29 2.74 -3.53"]}}, "lone_adatom": {"binding_against_the_free_atom_eV": {"r²SCAN+rVV10": 0.98, "PBEsol": 0.99, "rev-vdW-DF2": 0.98}, "in_r²SCAN+rVV10": {"each_atom's_nearest_in_the_slab_ang": ["Se 2.69"], "heights_over_the_clean_slab's_highest_atom_but_H_ang": [2.65], "largest_move_of_a_slab_atom_but_H_ang": 0.04, "bader_charge_e": 0.18, "atoms'_Hirshfeld_moments_muB": [1.5], "moment_of_the_cell_muB": 2.0, "highest_filled_and_lowest_empty_level_on_the_mesh_from_the_vacuum_eV": [-4.49, -3.51]}}, "free_atom's_unpaired_electrons": {"r²SCAN+rVV10": 2.0, "PBEsol": 2.0, "rev-vdW-DF2": 2.0, "HSE06+D3(BJ)": 2.0}, "clean_slab_in_r²SCAN+rVV10": {"band_edges_from_the_vacuum_on_a_3x3_mesh_through_Gamma_eV": [-5.35, -3.64]}, "other_runs": "Those of the lone adatom, the clean slab and the other references are in this pair's record of two atoms, and each smaller cluster's in its own.", "notes_on_the_results": {"doubts": ["The program questioned the state or energy of the free atom in PBEsol (fractionally_occupied_shell) and the free atom in rev-vdW-DF2 (fractionally_occupied_shell)."]}, "run_times": ["relaxations with a learned potential, and not DFT, 4 runs (51 atoms): 1 to 9 s each on one shared H100.", "search for a cluster's structures on the learned potential PET-MAD-S v1.6.0 (51 atoms): 226 s on 8 vCPUs (AMD EPYC).", "search for a cluster's structures on the learned potential PET-OMat-S v1.0.0 (51 atoms): 198 s on 8 vCPUs (AMD EPYC).", "r²SCAN+rVV10 points of a first look at a cluster, in the DFT code, 5 runs (51 atoms): 83 to 297 s each on 8 vCPUs (AMD EPYC, AMD EPYC 9755, Intel Xeon).", "r²SCAN+rVV10 points of a first look at a cluster (first steps chosen on PET-OMat-S v1.0.0, corrected to them), in the DFT code, 6 runs (51 atoms): 109 to 569 s each on 8 vCPUs (AMD EPYC).", "r²SCAN+rVV10 points of a first look at a cluster (first steps chosen on PET-MAD-S v1.6.0, corrected to them), in the DFT code (51 atoms): 330 s on 8 vCPUs (AMD EPYC).", "r²SCAN+rVV10 points that relax a cluster, in the DFT code, 2 runs (51 atoms): 37 to 141 s each on 8 vCPUs (AMD EPYC 9755, Intel Xeon).", "r²SCAN+rVV10 points that relax a cluster (first steps chosen on PET-OMat-S v1.0.0, corrected to them), in the DFT code, 2 runs (51 atoms): 150 to 371 s each on 8 vCPUs (AMD EPYC, Intel Xeon).", "r²SCAN+rVV10 points that relax a cluster (first steps chosen on PET-MAD-S v1.6.0, corrected to them), in the DFT code (51 atoms): 112 s on 8 vCPUs (AMD EPYC).", "r²SCAN+rVV10 points that relax a cluster, with the search for lower states, in the DFT code, 2 runs (51 atoms): 599 to 883 s each on 16 vCPUs (Intel Xeon).", "r²SCAN+rVV10 points that relax a cluster, with the search for lower states (first steps chosen on PET-MAD-S v1.6.0, corrected to them), in the DFT code (51 atoms): 949 s on 16 vCPUs (Intel Xeon).", "PBEsol points that relax a cluster, with the search for lower states, in the DFT code (51 atoms): 111 s on 16 vCPUs (AMD EPYC).", "rev-vdW-DF2 points that relax a cluster, with the search for lower states, in the DFT code (51 atoms): 277 s on 16 vCPUs (AMD EPYC 9755).", "r²SCAN+rVV10 single points of a cluster lifted off its slab, with the search for lower states, in the DFT code, 2 runs (3 atoms): 103 to 152 s each on 8 vCPUs (Intel Xeon).", "PBEsol points that relax a cluster, with the search for lower states (first steps chosen on PET-MAD-S v1.6.0, corrected to them), in the DFT code (51 atoms): 143 s on 16 vCPUs (AMD EPYC).", "rev-vdW-DF2 points that relax a cluster, with the search for lower states (first steps chosen on PET-MAD-S v1.6.0, corrected to them), in the DFT code (51 atoms): 147 s on 16 vCPUs (AMD EPYC)."]}